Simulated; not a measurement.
{"property": "energy of slip along a plane", "host": "TaC", "host_structure": "rock-salt", "slip": "slip by 1/2[1 -1 0] on (1 1 0)", "condition": "+2% of biaxial strain", "series": ["The slip by 1/2[1 -1 0] on (1 1 0) in rock-salt TaC, by biaxial strain"], "definition": "It's the generalised stacking-fault energy: the excess over the perfect crystal, for each unit of area, as the crystal above a plane slips on that below. Its highest value is the unstable fault energy, and isn't a dislocation's Peierls barrier. On the straight path the atoms and the cell relax only along the normal. Its second half mirrors its first. No atom relaxes along the vector, and the plane keeps its smallest cell, so a lower route may exist. The strain lies in the fault's plane, and the crystal is free along the normal.", "method": "r²SCAN, with plane waves and PAW, in a leaning periodic cell of 28 atoms with no vacuum, and one slip plane in its 22 Å. The learned potential PET-MAD mapped 121 shifts, up to 1.1 Å to either side of the straight path, in the unstrained neutral crystal. It found no route over 4% lower, and r²SCAN's top fell by under 2% when it was shaken and freed sideways. The plane waves faded out smoothly about a cutoff of 390 eV, with Gaussian smearing of 0.2 eV, and energies are taken to zero width. It was relaxed on 10×7×1 k-points, and its energy is on 17×12×2. The DFT code's search for lower electronic states ran on each final structure, and included magnetic ones. PBEsol, RPBE and LDA repeated the highest points as single points on r²SCAN's structures, at 390, 390 and 390 eV. The structures were scaled by 0.995 for PBEsol, 1.008 for RPBE and 0.989 for LDA, which brings the pure host to that functional's own volume. There is no spin–orbit coupling, and no vibration or temperature. Neighbours are listed out to 2.72 Å, or to 1.22 times the nearest one's distance if that is more.", "known_errors": "The energy of slip hasn't been checked against measurements. Cells half as long again moved six curves' tops by 0.3% on average. A search on a wider grid, with about four times the points, found no lower unbroken path for any of 20 curves drawn at random. The effect of strain or of carriers hasn't been checked against measurements.", "geometry_r2SCAN": {"vector_in_the_printed_cells_ang": [3.218, 0.0, 0.0], "its_length_ang": 3.218, "gap_between_the_atomic_planes_ang": 1.559}, "straight_path": {"highest_energy_mJ_per_m2": {"r2SCAN": 1463, "PBEsol": 1687, "RPBE": 1371, "LDA": 1741}, "agreement": "The methods agree on the sign. They span 370, or 24% of their mean size.", "its_share_of_the_vector": 0.42, "steepest_slope_r2SCAN_GPa": 23.57, "curve_r2SCAN": {"share_of_the_vector": [0.083, 0.167, 0.25, 0.333, 0.417, 0.5], "energy_mJ_per_m2": [375, 971, 1317, 1443, 1463, 1461], "restoring_stress_GPa": [23.37, 18.74, 8.46, 2.27, 0.05, 0.0], "expansion_along_the_normal_ang": [0.05, 0.16, 0.27, 0.35, 0.39, 0.4], "shortest_distance_across_the_plane_ang": ["Ta–C 2.12", "Ta–C 2.11", "C–Ta 2.11", "Ta–C 2.11", "Ta–C 2.12", "Ta–C 2.12"]}, "at_the_highest_point_r2SCAN": {"on_the_coarser_mesh_mJ_per_m2": 1500, "nearest_inequivalent_atoms": [{"element": "Ta", "height_ang": -1.08, "neighbours_ang": "1 C at 2.118, 2 C at 2.153, 2 C at 2.276", "bader_charge_e": 1.9}, {"element": "C", "height_ang": 1.02, "neighbours_ang": "1 Ta at 2.118, 2 Ta at 2.194, 2 Ta at 2.276", "bader_charge_e": -1.88}, {"element": "Ta", "height_ang": 1.05, "neighbours_ang": "1 C at 2.118, 2 C at 2.153, 2 C at 2.276", "bader_charge_e": 1.9}, {"element": "C", "height_ang": 2.48, "neighbours_ang": "2 Ta at 2.153, 4 Ta at 2.274", "bader_charge_e": -2.02}, {"element": "Ta", "height_ang": 2.51, "neighbours_ang": "2 C at 2.194, 2 C at 2.252, 2 C at 2.276", "bader_charge_e": 2.03}, {"element": "Ta", "height_ang": 4.09, "neighbours_ang": "2 C at 2.235, 4 C at 2.274", "bader_charge_e": 1.97}], "cell_ang": [[3.218, 0.0, 0.0], [0.0, 4.551, 0.0], [1.341, 0.0, 22.218]], "atoms_ang": ["Ta 1.609 2.276 0.822", "C 1.609 0.000 0.826", "Ta 3.218 0.000 2.384", "C 3.218 2.276 2.387", "Ta 1.609 2.276 3.942", "C 1.609 0.000 3.940", "Ta 3.218 0.000 5.496", "C 3.218 2.276 5.505", "Ta 1.609 2.276 7.056", "C 1.609 0.000 7.052", "Ta 3.218 0.000 8.628", "C 3.218 2.276 8.661", "Ta 1.609 2.276 10.091", "C 1.609 0.000 10.120", "Ta 1.341 0.000 12.221", "C 1.341 2.276 12.192", "Ta 2.950 2.276 13.684", "C 2.950 0.000 13.651", "Ta 1.341 0.000 15.256", "C 1.341 2.276 15.260", "Ta 2.950 2.276 16.816", "C 2.950 0.000 16.807", "Ta 1.341 0.000 18.370", "C 1.341 2.276 18.372", "Ta 2.950 2.276 19.928", "C 2.950 0.000 19.925", "Ta 1.341 0.000 21.490", "C 1.341 2.276 21.485"]}}, "perfect_crystal_r2SCAN": {"space_group": "Fm-3m (225)", "unstrained_cell_to_which_the_indices_refer": {"a_ang": 4.462, "b_ang": 4.462, "c_ang": 4.462, "alpha": 90.0, "beta": 90.0, "gamma": 90.0}, "bulk_modulus_at_fixed_shape_and_sites_GPa": 336, "stress_xx_yy_zz_GPa_tension_positive": [12.1, 13.8, -0.1], "atoms": [{"element": "Ta", "neighbours_ang": "4 C at 2.241, 2 C at 2.276", "bader_charge_e": 2.01}, {"element": "C", "neighbours_ang": "4 Ta at 2.241, 2 Ta at 2.276", "bader_charge_e": -2.01}]}, "run_times": ["r²SCAN relaxation of the perfect crystal, in the DFT code (2 atoms): 20 s on 8 vCPUs (AMD EPYC).", "a search of paths of slip on the learned potential PET-MAD (16 atoms): 33 s on 16 vCPUs (Intel Xeon).", "r²SCAN single points of the perfect crystal, in the DFT code (28 atoms): 258 s on 8 vCPUs (Intel Xeon).", "r²SCAN relaxations and single points along a slip, in the DFT code, 7 runs (28 atoms): 139 to 370 s each on 16 vCPUs (AMD EPYC, AMD EPYC 9755, Intel Xeon).", "PBEsol search for the perfect crystal's volume, in the DFT code (2 atoms): 11 s on 8 vCPUs (AMD EPYC 9755).", "PBEsol single points on r²SCAN's structures, in the DFT code (28 atoms): 184 s on 16 vCPUs (AMD EPYC 9755).", "RPBE search for the perfect crystal's volume, in the DFT code (2 atoms): 12 s on 8 vCPUs (AMD EPYC 9755).", "RPBE single points on r²SCAN's structures, in the DFT code (28 atoms): 147 s on 16 vCPUs (AMD EPYC 9755).", "LDA search for the perfect crystal's volume, in the DFT code (2 atoms): 14 s on 8 vCPUs (AMD EPYC 9755).", "LDA single points on r²SCAN's structures, in the DFT code (28 atoms): 144 s on 16 vCPUs (Intel Xeon 6975P-C)."]}